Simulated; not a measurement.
{"film": "amorphous In–Mg oxide (In:Mg = 5:1)", "defect": "one H in an oxygen vacancy", "series": "Single H atoms in oxygen vacancies in amorphous In–Mg oxide (In:Mg = 5:1), from site to site", "method": "Plane-wave PAW DFT in our DFT code, at the one k-point (¼, ¼, ¼) and at the film's own fixed lattice. r²SCAN found the structures, with the middle of a smooth cutoff at 330 eV in the searches and then at 540 eV. HSE06, DD-PBE0 and HISS are single points at those structures, at 510 eV. DD-PBE0 has 1/ε∞ = 0.254 of exact exchange, by the film's calculated ε∞, and HISS is a double range-separated hybrid. An even number of electrons was relaxed without spin, and then tested for a lower magnetic state in r²SCAN, but in the hybrids only at saddles with a narrow gap. \"HSE06, relaxed\" is no single point, but has each structure converged again in HSE06. At each charge DFT relaxed starting structures about the site, and for a full shell that stayed there a learned potential proposed more. The lowest form at the site was taken, which needn't be the lowest in the cell. Where hops were searched, it then settled, step by step, into any lower minimum that it reaches with its electrons kept, either over less than 0.2 eV or, if that minimum is no hop away, by a way no higher than its lowest hop. Values are for the settled form unless they say otherwise. Only forms with the H on metal were searched, and a hydroxyl beside trapped electrons may lie lower, as one did by 1.1 eV in r²SCAN in a cell of amorphous SnO₂. Further electrons count as the defect's if a metal within 4.2 Å of the H has a good share of them, so their trap may be a new bond beside it. Some starts at −1 moved metals, an O or the H by 1 to 3 Å to make room for one, and how fast such a form arises is unknown. The learned potential followed up only the first round of those starts, and only where that gave a new or lower form. A hop moves an O or H by over 1.5 Å to another site, or changes what an H is bonded to. It keeps any trapped electrons at every minimum and saddle on its way, and in r²SCAN has a barrier back of at least 0.15 eV. Its barrier is r²SCAN's highest saddle over the start, with no zero-point energy or correction for images. Where it has several, those within 0.1 eV of that one were tested too, and some lower ones, as where its prefactor is large. Its rate adds the waiting time over any of them that lengthens the wait by a quarter or more in some method. An untested one may still be the slowest. A rate is along that one way, and counts no time in any minimum but the start. A hop's end may fall further. A single hop may be undone, so these aren't the activation energies of diffusion. Climbing-image nudged elastic bands (NEBs) ran towards the likeliest neighbouring minima. A saddle was sought at each hump, and any that converged was relaxed down both sides, until saddles, or NEBs with no hump, joined the two ends, or a few rounds had run. The lowest hops found are given, with each sort of end in turn. Rates are from harmonic transition-state theory with quantum modes and no thermal expansion, times Skodje and Truhlar's tunnelling factor for a parabolic barrier. A prefactor is one saddle's rate divided by exp(−barrier/kT), so it includes the zero-point energy, which the barrier leaves out. Every method's rate has r²SCAN's prefactor, in which any other mode within 15 cm⁻¹ of zero counts as 15. The modes are the whole cell's, at the lower cutoff. Structures and charges are r²SCAN's. A metal counts as bonded to O and to H within 2.65 and 2.45 Å for In and 2.65 and 2.45 Å for Mg. A bond to O is broken or made if it passes that by 0.15 Å on both sides. Coordinates are in Å from the O, the vacant site, the H or the middle of two H.", "film's_making": "The film is modelled by 6 cubic and periodic cells of 145 atoms, with no surface and no hydrogen of their own. They're fully oxidised (In at +3, Mg at +2), so no cation dopes them, and they have no carriers. A learned potential cooled each from a melt, at 30 K/ps from 1,900 to 700 K, at no pressure. Its cations began mixed at random, and cells so small can't show whether they would separate. 2 more of this film's cells were dropped for beginning to crystallise. r²SCAN relaxed the cells to zero pressure, though a cube keeps a shear stress, mostly of 1 to 2 GPa, and aged them: it put a vacancy (neutral, and +2) or a proton at each O, or a hydride beside each metal atom, relaxed, undid that and relaxed again, and kept forms that were over 0.04 eV lower with no O–O or metal–metal bond. A wider search can still find lower ones. A sputtered or ALD film isn't made so, and its structure may differ.", "known_errors": "A random sample of defects was repeated, across some tens of amorphous oxides of In or Sn with various other cations. At the same structures, 55 r²SCAN barriers differed in VASP by 0.04 eV (root mean square; 5% of their mean). Against the RPA at the same structures, 227 barriers differed by 14% of their mean in r²SCAN, 8% in HSE06, 7% in DD-PBE0 and 18% in HISS (root mean squares). On average r²SCAN's were 7% lower, and HISS's 7% higher. The following tests are of the same methods in amorphous In–Ga–Zn oxides, and not in this film. At 34 sites r²SCAN's search was repeated with twice the effort and another seed. Of their 50 lowest barriers, 37 stayed within 0.05 eV. The rest moved by a median of 24%, and three several-fold, mostly as the defect began in another form. At the full cutoff and with opposite finite differences, 12 hops' r²SCAN prefactors moved by 0.08 of a decade (root mean square; 20%), but the harmonic approximation itself wasn't tested. Converged again in cells eight times as large, in r²SCAN at the lower cutoff, 61 barriers moved by 0.10 eV (root mean square; 12% of their mean), and most where the defect rearranges the film widely. Nine more had saddles whose filled level lay over r²SCAN's conduction edge or within 0.3 eV of it, and at least four of those ionised. Even with their electrons kept at the defect, the nine fell by 25% on average (17% in HSE06 at those structures), and two by over 75%.", "lab_check": "Nothing that this method gives for defects in this film has been checked against measurements. Against six measured amorphous oxides with Sn or Mg, HSE06's gaps were on average 31% too narrow, and HISS's and DD-PBE0's 12 and 15% off (root mean squares). What follows is of the same method in oxides of In, Ga and Zn alone. We found no measured barrier or rate that is known to be this defect's, so these values are unchecked. Models of films' anneals and transistors' drift that were built on like calculations have missed their tests against measurements.", "cell": {"atoms": "In50 Mg10 O85", "side_Å": 12.35, "film's_density_g/cm³": 6.47}, "site": "cell 6, site 115 (In3Mg), an O that was chosen at random, apart from its cell's others", "charges": [{"charge": "+1", "start": {"vacant_O_site_in_the_perfect_film": {"its_metals_(and_how_many_O_each_has)": "Mg at 2.02 Å (5 O), In at 2.05 Å (5 O), In at 2.12 Å (5 O), In at 2.17 Å (6 O)", "Bader_charge_e": -1.37, "electron's_potential_energy_over_the_mean_at_O_eV": -0.15}, "hydrogen_is": "H on metal", "hydrogen": [{"nearest_O_Å": 2.443, "its_metals": "In at 1.79 Å (4 O), In at 2.29 Å (5 O), In at 2.33 Å (5 O), Mg at 2.34 Å (4 O)", "Bader_charge_e": -0.5}]}, "search": "36 relaxations at neighbouring places, 30 NEBs and 42 saddles", "hops": [{"hop": "from H on metal to a hydroxyl", "saddles_on_the_way": 1, "H_moves_Å": [2.44], "film's_change": {"furthest_move": "In by 0.83 Å", "move_over_0.5_Å": "2 In and 1 Mg", "bonds_broken": "1 In–O and 1 Mg–O", "bonds_made": "2 In–O and 1 Mg–O"}, "saddle": {"its_unstable_mode_moves_most": "H", "hydrogen": [{"nearest_O_Å": 1.335, "next_O_Å": 2.51, "between_those_O_Å": 2.58, "nearest_O's_metals": "Mg at 1.97 Å (4 O), In at 2.15 Å (5 O), In at 2.20 Å (6 O), In at 2.48 Å (5 O)", "its_metals": "In at 1.97 Å (4 O), Mg at 2.12 Å (4 O), In at 2.26 Å (5 O)", "Bader_charge_e": 0.0}], "atoms_within_3.5_Å_of_the_moving_H_xyz": "H 0.00 0.00 0.00; O -1.19 0.47 0.37; In 1.61 -1.12 0.26; Mg -1.66 -1.04 -0.82; In 0.34 2.13 -0.66; O 0.62 1.94 1.47; In -1.02 -0.10 2.43; O 0.64 -1.42 2.26; O -0.85 -0.62 -2.60; O -1.38 -2.46 0.41; O 1.49 1.48 -2.38; In 1.49 -0.58 -2.81; O -1.38 2.37 -1.74; O 2.97 0.02 1.43; In -2.82 1.78 -0.30", "imaginary_wavenumber_cm⁻¹": 1261}, "end": {"hydrogen_is": "a hydroxyl", "hydrogen": [{"nearest_O_Å": 1.063, "next_O_Å": 1.36, "between_those_O_Å": 2.41, "nearest_O's_metals": "Mg at 2.00 Å (4 O), In at 2.17 Å (6 O), In at 2.19 Å (7 O)", "Bader_charge_e": 0.63}], "trapped_electrons": {"of_the_highest_filled_level": "In with 4 O has 25% (and gains 0.79 e), In with 5 O has 5% (and gains 0.17 e)", "closest_of_those_metals": "In–In at 2.99 Å, against 3.28 in the perfect film"}}, "end_over_the_start_eV": {"r²SCAN": -0.31, "HSE06": -0.42, "DD-PBE0": -0.39, "HISS": -0.23, "HSE06, relaxed": -0.43}, "barrier_eV": {"r²SCAN": 1.08, "HSE06": 1.11, "DD-PBE0": 1.13, "HISS": 1.36, "HSE06, relaxed": 1.1}, "barrier's_range_across_methods": {"eV": 0.28, "percent_of_their_mean": 25}, "zero-point_change_eV": -0.07, "rates": {"100 °C": {"prefactor_THz": 400.0, "log10_of_the_rate_per_second": {"r²SCAN": 0.1, "HSE06": -0.4, "DD-PBE0": -0.7, "HISS": -3.7, "HSE06, relaxed": -0.2}, "range_in_decades": 3.8, "H's_rate_over_D's": 3.8}, "250 °C": {"prefactor_THz": 130.0, "log10_of_the_rate_per_second": {"r²SCAN": 3.8, "HSE06": 3.4, "DD-PBE0": 3.2, "HISS": 1.0, "HSE06, relaxed": 3.5}, "range_in_decades": 2.7, "H's_rate_over_D's": 2.2}, "400 °C": {"prefactor_THz": 87.0, "log10_of_the_rate_per_second": {"r²SCAN": 5.9, "HSE06": 5.6, "DD-PBE0": 5.5, "HISS": 3.8, "HSE06, relaxed": 5.7}, "range_in_decades": 2.1, "H's_rate_over_D's": 1.8}}}, {"hop": "from H on metal to a hydroxyl", "saddles_on_the_way": 1, "H_moves_Å": [2.28], "film's_change": {"furthest_move": "O by 0.39 Å"}, "saddle": {"its_unstable_mode_moves_most": "H", "hydrogen": [{"nearest_O_Å": 1.373, "next_O_Å": 2.62, "between_those_O_Å": 3.29, "nearest_O's_metals": "In at 2.13 Å (6 O), In at 2.28 Å (6 O), In at 2.29 Å (5 O)", "its_metals": "In at 1.99 Å (4 O), In at 2.18 Å (5 O), In at 2.21 Å (6 O)", "Bader_charge_e": -0.03}], "atoms_within_3.5_Å_of_the_moving_H_xyz": "H 0.00 0.00 0.00; O 0.06 0.83 -1.09; In 0.18 -1.51 1.29; In -1.29 1.66 0.56; In 0.22 -1.14 -1.88; O 1.60 -2.02 -0.49; O -2.27 -1.05 -1.56; O 2.71 1.11 0.48; In 1.25 1.60 2.17; O 1.51 -0.40 2.56; O 0.42 2.93 0.63; O -2.75 0.20 1.40; In 1.72 2.39 -1.05; O -0.88 1.45 2.68; Mg -3.05 -1.34 0.25; In 3.34 -0.83 -0.57", "imaginary_wavenumber_cm⁻¹": 1251}, "end": {"hydrogen_is": "a hydroxyl", "hydrogen": [{"nearest_O_Å": 0.978, "next_O_Å": 2.08, "between_those_O_Å": 2.89, "nearest_O's_metals": "In at 2.19 Å (5 O), In at 2.34 Å (6 O), In at 2.35 Å (5 O)", "Bader_charge_e": 0.55}], "trapped_electrons": {"of_the_highest_filled_level": "In with 4 O has 22% (and gains 0.75 e), In with 5 O has 4% (and gains 0.11 e)", "closest_of_those_metals": "In–In at 3.39 Å, against 3.73 in the perfect film"}}, "end_over_the_start_eV": {"r²SCAN": 0.36, "HSE06": 0.28, "DD-PBE0": 0.31, "HISS": 0.56, "HSE06, relaxed": 0.26}, "barrier_eV": {"r²SCAN": 1.12, "HSE06": 1.18, "DD-PBE0": 1.2, "HISS": 1.48, "HSE06, relaxed": 1.17}, "barrier's_range_across_methods": {"eV": 0.36, "percent_of_their_mean": 29}, "zero-point_change_eV": -0.08, "rates": {"100 °C": {"prefactor_THz": 920.0, "log10_of_the_rate_per_second": {"r²SCAN": -0.1, "HSE06": -0.9, "DD-PBE0": -1.3, "HISS": -5.0, "HSE06, relaxed": -0.8}, "range_in_decades": 4.8, "H's_rate_over_D's": 3.8}, "250 °C": {"prefactor_THz": 300.0, "log10_of_the_rate_per_second": {"r²SCAN": 3.7, "HSE06": 3.1, "DD-PBE0": 2.9, "HISS": 0.3, "HSE06, relaxed": 3.2}, "range_in_decades": 3.5, "H's_rate_over_D's": 2.2}, "400 °C": {"prefactor_THz": 200.0, "log10_of_the_rate_per_second": {"r²SCAN": 5.9, "HSE06": 5.5, "DD-PBE0": 5.3, "HISS": 3.3, "HSE06, relaxed": 5.5}, "range_in_decades": 2.7, "H's_rate_over_D's": 1.8}}}, {"hop": "the O about the H rearrange", "saddles_on_the_way": 2, "H_moves_Å": [1.42], "film's_change": {"furthest_move": "O by 2.63 Å", "move_over_0.5_Å": "7 O, 2 Mg and 3 In", "bonds_broken": "9 In–O and 3 Mg–O", "bonds_made": "9 In–O and 4 Mg–O"}, "saddle": {"its_unstable_mode_moves_most": "O", "hydrogen": [{"nearest_O_Å": 2.424, "its_metals": "In at 1.87 Å (5 O), In at 2.07 Å (4 O), In at 2.19 Å (5 O)", "Bader_charge_e": -0.48}], "moving_O's_metals": "In at 2.00 Å (4 O), In at 2.03 Å (5 O), In at 2.20 Å (5 O)", "atoms_within_3.5_Å_of_the_moving_O_xyz": "O 0.00 0.00 0.00; In 0.53 0.30 1.90; In -0.08 1.06 -1.74; In -0.83 -2.04 -0.15; H 0.16 2.17 1.07; O -0.73 -1.11 -2.12; O -0.02 -1.82 1.86; O 2.66 -0.84 0.60; O -2.33 0.93 -1.46; Mg -2.99 0.60 0.39; In 2.25 -2.08 -1.02; O -2.89 -0.76 1.74; O 0.04 3.18 -1.43", "imaginary_wavenumber_cm⁻¹": 117}, "end": {"hydrogen_is": "H on metal", "hydrogen": [{"nearest_O_Å": 2.557, "its_metals": "In at 1.87 Å (5 O), In at 1.99 Å (5 O), In at 2.16 Å (5 O)", "Bader_charge_e": -0.48}]}, "end_over_the_start_eV": {"r²SCAN": 1.17, "HSE06": 1.07, "DD-PBE0": 1.07, "HISS": 0.99, "HSE06, relaxed": 1.04}, "barrier_eV": {"r²SCAN": 2.05, "HSE06": 1.93, "DD-PBE0": 1.94, "HISS": 1.94, "HSE06, relaxed": 1.83}, "barrier's_range_across_methods": {"eV": 0.21, "percent_of_their_mean": 11}, "zero-point_change_eV": 0.03, "rates": {"100 °C": {"prefactor_THz": 29.0, "log10_of_the_rate_per_second": {"r²SCAN": -14.2, "HSE06": -12.5, "DD-PBE0": -12.7, "HISS": -12.7, "HSE06, relaxed": -11.3}, "range_in_decades": 2.9, "H's_rate_over_D's": 1.0}, "250 °C": {"prefactor_THz": 36.0, "log10_of_the_rate_per_second": {"r²SCAN": -6.2, "HSE06": -5.0, "DD-PBE0": -5.1, "HISS": -5.1, "HSE06, relaxed": -4.1}, "range_in_decades": 2.1, "H's_rate_over_D's": 1.0}, "400 °C": {"prefactor_THz": 39.0, "log10_of_the_rate_per_second": {"r²SCAN": -1.7, "HSE06": -0.8, "DD-PBE0": -0.9, "HISS": -0.9, "HSE06, relaxed": -0.1}, "range_in_decades": 1.6, "H's_rate_over_D's": 1.0}}}]}], "note_on_the_runs": "A run of rough relaxations has up to four, with the time of all and the steps of the longest.", "run_times": ["rough r²SCAN relaxations of a search, in our DFT code, 9 runs (145 atoms): 324 to 1,819 s each on 4 vCPUs (AMD EPYC, Intel Xeon).", "rough r²SCAN bands, with their saddles and descents, in our DFT code, 30 runs (145 atoms): 347 to 5,566 s each on 4 vCPUs (AMD EPYC, Intel Xeon).", "r²SCAN saddle search and single point, in our DFT code, 3 runs (145 atoms): 147 to 210 s each on 8 vCPUs (AMD EPYC, Intel Xeon).", "single points in HSE06, DD-PBE0, HISS, with the search for lower states, in our DFT code, 6 runs (145 atoms): 36 to 47 s each on one H100.", "HSE06 saddle search and single point, in our DFT code, 3 runs (145 atoms): 31 to 42 s each on one H100.", "r²SCAN relaxation and single point, in our DFT code, 3 runs (145 atoms): 126 to 511 s each on 8 vCPUs (AMD EPYC, Intel Xeon).", "HSE06 relaxation and single point, in our DFT code, 3 runs (145 atoms): 19 to 32 s each on one H100.", "the whole cell's rough r²SCAN force constants, by finite differences, in our DFT code, 4 runs (145 atoms): 140 to 157 s each on one H100."]}